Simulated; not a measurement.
{"formula": "FrCeTe2", "space_group": "R-3m", "property": "altermagnetism and spin splitting", "method": {"name": "r²SCAN+rVV10", "program": "dft", "known_error": "Its classing of a given order agreed with a second analysis for all 137 antiferromagnets in our tests, so it is as sure as the calculated order and structure."}, "notes": ["These values belong to the calculated collinear order, which may well not be the real one, and another order would have others.", "The values leave out spin–orbit coupling.", "The remaining notes are on the crystal's structure and ground state.", "Two compounds that might be among its lowest competing phases, Fr₃Ce₁₁Te₁₈ (structure by analogy, space group C2/m, with 32 atoms in its primitive cell) and FrCe₃Te₅ (structure by analogy, space group Pnma, with 36 atoms in its primitive cell), went uncalculated, so the energy above the hull may be too low.", "Nearly all the compounds of Fr from which the hull is built are copies of like elements' compounds, so a missing competing phase is likelier than usual.", "r²SCAN leaves the 4f electron of trivalent Ce at the Fermi level, which can make an insulator a metal. A partly filled 4f shell has several states in r²SCAN, and a calculation can end in one that is up to 0.1 eV per atom above the lowest.", "r²SCAN+rVV10 can choose the wrong magnetic order, or give one to a crystal that really has none."], "caution": "The crystal's structure or ground state is in some doubt; see the notes after the results.", "values": {"is_altermagnet": false, "largest_spin_moment_within_a_sphere_μB": 1.05}, "structure": {"cell": {"a": 4.694, "c": 27.074}, "sites": [["Fr", "3a", 0, 0, 0], ["Ce", "3b", 0, 0, 0.5], ["Te", "6c", 0, 0, 0.2308]], "relaxed_in": "r²SCAN+rVV10", "starting_structure": "a guess, made by putting other elements into another crystal's structure, with its cell estimated from like compounds, by learned potentials and a fit to DFT's volumes"}, "ground_state": {"method": "r²SCAN+rVV10", "program": "dft", "energy_above_hull_meV_per_atom": 0, "magnetic_order": "antiferromagnetic"}, "notes_on_the_results": {"notes": ["In the calculated order, spins are opposed in 2/3 of the Ce–Ce pairs at 4.69 Å. The real crystal's pattern can be another.", "It isn't an altermagnet, since a translation takes one spin's atoms to the other's, which makes the two spins' bands the same at every k-point. None of the orders that were searched is one.", "The remaining notes are on the crystal's structure and ground state.", "Beside the open 4f shell of trivalent Ce, the gap in r²SCAN+rVV10 usually opens at the 4f levels, and one of this size was typically a third of HSE06's in our tests."]}}